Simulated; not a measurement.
{"property": "segregation of a dopant, solute or vacancy to a planar fault", "host": "Pt", "host_structure": "fcc", "fault": "top of the slip by 1/6[1 1 -2] on (1 1 1)", "guest": "P on a site of Pt", "series": ["Guests on sites of Pt at the top of the slip by 1/6[1 1 -2] on (1 1 1) in fcc Pt"], "definition": "A segregation energy is that of the cell with the guest at a site, less that with it at the reference, 10.3 Å from the fault's middle. A negative one means that the fault binds the guest. The crystal has slipped by 0.88 of the vector, where its energy is highest, so a negative one lowers the barrier to slip.", "method": "r²SCAN, with plane waves and PAW, in a fixed periodic cell of 120 sites, in which the faults lie 23 Å apart and the guest 9.7 Å from its images. The learned potential PET-MAD, which knows no charge, relaxed 15 starts, with the guest or its neighbours pushed off each site. r²SCAN relaxed every atom, from each ideal site and from a form off it, keeping each start's symmetry, with each atomic plane's centre held sideways. The plane waves faded out smoothly about a cutoff of 570 eV, with Gaussian smearing of 0.2 eV, and energies are taken to zero width. It was relaxed on 4×4×1 k-points, and its energy is on 7×7×2. The DFT code's search for lower electronic states ran on each final structure, on the coarser mesh, and included magnetic ones. PBEsol and RPBE repeated the main sites as single points on r²SCAN's structures, at 330 and 330 eV. The structures were scaled by 0.994 for PBEsol and 1.013 for RPBE, which brings the pure host to that functional's own volume. There is no spin–orbit coupling, and no vibration or temperature. Neighbours are listed out to 3.40 Å, or to 1.22 times the nearest one's distance if that is more.", "known_errors": "These segregation energies haven't been checked against measurements. Wider or longer cells, or denser k-meshes, moved the energies of ten substitutional solutes in nonmagnetic elemental metals by 0.005 eV (5%) on average, and at most by 0.02. Larger cells weren't tried in compounds. A search with three times the starts and no symmetry changed one of 13 cases drawn at random, none of them an interstitial, by over 0.01 eV. That was Ni in TiN, by 0.06, which can leave its site in several directions. A metal's expansion is an estimate, corrected by the finer mesh's stress and a guessed stiffness, and can differ by 0.05 Å from its relaxed structure's.", "doubts": ["Some of these results are doubtful; see the notes after them."], "segregation_energy_on_the_site_nearest_the_fault's_middle_eV": {"r2SCAN": -0.345, "PBEsol": -0.241, "RPBE": -0.284}, "agreement": "The methods agree on the sign. They span 0.104, or 36% of their mean size.", "sites": [{"height_ang": -1.17, "segregation_energy_eV": {"r2SCAN": -0.345, "PBEsol": -0.241, "RPBE": -0.284}, "r2SCAN": {"without_the_guest": {"neighbours_ang": "8 Pt at 2.787, 3 Pt at 2.806, 1 Pt at 2.950", "bader_charge_e": -0.01}, "neighbours_ang": "1 Pt at 2.285, 1 Pt at 2.361, 1 Pt at 2.366, 2 Pt at 2.433, 1 Pt at 2.553, 2 Pt at 3.192, 1 Pt at 3.264, 1 Pt at 3.340", "move_off_the_site_ang": 0.88, "bader_charge_e": 0.46, "segregation_on_the_coarser_mesh_eV": -0.321}}, {"height_ang": -3.47, "segregation_energy_eV": {"r2SCAN": -0.077, "PBEsol": -0.07, "RPBE": -0.068}, "r2SCAN": {"without_the_guest": {"neighbours_ang": "3 Pt at 2.782, 6 Pt at 2.787, 3 Pt at 2.806", "bader_charge_e": 0.01}, "neighbours_ang": "1 Pt at 2.293, 1 Pt at 2.395, 1 Pt at 2.402, 1 Pt at 2.522, 1 Pt at 2.536, 1 Pt at 2.596, 1 Pt at 3.058, 2 Pt at 3.110, 1 Pt at 3.265, 1 Pt at 3.273", "move_off_the_site_ang": 0.66, "bader_charge_e": 0.41, "segregation_on_the_coarser_mesh_eV": -0.067}}, {"height_ang": -5.74, "segregation_energy_eV": {"r2SCAN": -0.075}, "r2SCAN": {"without_the_guest": {"neighbours_ang": "6 Pt at 2.784, 6 Pt at 2.787", "bader_charge_e": 0.0}, "neighbours_ang": "1 Pt at 2.267, 1 Pt at 2.405, 2 Pt at 2.416, 1 Pt at 2.432, 1 Pt at 2.882, 1 Pt at 2.943, 1 Pt at 3.172, 1 Pt at 3.195, 1 Pt at 3.204, 1 Pt at 3.217", "move_off_the_site_ang": 0.71, "bader_charge_e": 0.45, "segregation_on_the_coarser_mesh_eV": -0.081}}, {"height_ang": -8.01, "segregation_energy_eV": {"r2SCAN": -0.005}, "r2SCAN": {"without_the_guest": {"neighbours_ang": "12 Pt at 2.786", "bader_charge_e": 0.0}, "neighbours_ang": "1 Pt at 2.281, 2 Pt at 2.425, 2 Pt at 2.438, 1 Pt at 2.863, 1 Pt at 2.931, 1 Pt at 3.151, 1 Pt at 3.156, 1 Pt at 3.181, 1 Pt at 3.186", "move_off_the_site_ang": 0.66, "bader_charge_e": 0.42, "segregation_on_the_coarser_mesh_eV": -0.007}}, {"height_ang": -10.29, "role": "the reference", "stands_at_eV": 0.0, "r2SCAN": {"without_the_guest": {"neighbours_ang": "12 Pt at 2.787", "bader_charge_e": 0.0}, "neighbours_ang": "1 Pt at 2.288, 1 Pt at 2.398, 1 Pt at 2.406, 1 Pt at 2.498, 1 Pt at 2.534, 1 Pt at 2.637, 1 Pt at 3.067, 1 Pt at 3.076, 1 Pt at 3.102, 1 Pt at 3.244, 1 Pt at 3.254, 1 Pt at 3.388", "move_off_the_site_ang": 0.67, "bader_charge_e": 0.41}}], "change_in_the_fault's_energy_for_each_percent_of_those_sites_mJ_per_m2": {"about": "It's an estimate for dilute guests spread at random, with no segregation. One part sums the energies on the 6 atomic planes of Pt nearest the fault, and is uncertain by about 0.7, from the reference alone. The other is from the fault's own stress, as each per cent changes the lattice by +0.026%, taken as alike along all axes.", "r2SCAN": -22.5, "its_parts": {"from_the_sites": -23.6, "from_the_lattice": 1.2}}, "relaxation_volume_at_the_reference_from_the_cell's_pressure_r2SCAN_ang3": 1.2, "clean_fault_r2SCAN": {"energy_mJ_per_m2": 338, "expansion_along_the_normal_ang": 0.09, "volume_for_each_site_ang3": 15.37}, "perfect_crystal_r2SCAN": {"space_group": "Fm-3m (225)", "unstrained_cell_to_which_the_indices_refer": {"a_ang": 3.942, "b_ang": 3.942, "c_ang": 3.942, "alpha": 90.0, "beta": 90.0, "gamma": 90.0}, "bulk_modulus_at_fixed_shape_and_sites_GPa": 271}, "structures_r2SCAN": {"about": "The atoms are those nearest the guest, in Å from it, with z along the fault's normal.", "cell_ang": [[8.361, -4.827, 0.0], [0.0, 9.655, 0.0], [-0.167, 1.513, 22.847]], "at_a_height_of_-1.17_ang": ["P 0.000 0.000 0.000", "Pt -1.342 -0.505 1.779", "Pt 1.606 -0.453 1.670", "Pt -1.069 -1.992 -0.697", "Pt 0.176 1.922 1.480", "Pt -2.278 0.500 -0.694", "Pt 1.678 -1.789 -0.709", "Pt -1.051 -0.348 -2.994", "Pt -1.036 2.927 -0.742", "Pt 3.142 0.519 -0.714", "Pt 0.161 -2.880 1.684", "Pt 1.734 2.887 -0.711", "Pt 1.701 -0.320 -2.976", "Pt 0.331 2.036 -2.941", "Pt -2.632 1.990 1.647", "Pt 2.947 1.990 1.624", "Pt 0.160 0.365 3.968", "Pt 0.327 -2.767 -2.996", "Pt -2.655 -2.879 1.670", "Pt -3.831 -1.918 -0.686", "Pt -2.469 2.059 -2.988", "Pt 2.961 -2.826 1.646", "Pt -4.075 -0.414 1.654", "Pt 0.352 -4.351 -0.700", "Pt -1.237 -2.072 4.008", "Pt 1.547 -2.052 3.980", "Pt -2.461 -2.768 -2.996", "Pt 3.117 2.073 -2.989", "Pt -2.659 0.377 3.995", "Pt -1.200 4.367 1.641"], "at_the_reference": ["P 0.000 0.000 0.000", "Pt -0.174 1.319 -1.861", "Pt 1.213 -1.159 -1.713", "Pt 1.209 2.012 0.528", "Pt -1.540 -1.134 -1.607", "Pt -1.547 1.934 0.534", "Pt 2.551 -0.377 0.554", "Pt 1.176 -2.777 0.557", "Pt -2.997 -0.382 0.580", "Pt 1.203 0.442 2.825", "Pt -1.558 0.428 2.812", "Pt -1.579 -2.787 0.571", "Pt -0.184 -1.934 2.775", "Pt 2.652 1.257 -1.765", "Pt -3.004 1.237 -1.736", "Pt -0.195 -3.594 -1.723", "Pt -0.178 2.861 2.808", "Pt 1.222 3.667 -1.773", "Pt 1.234 0.452 -4.052", "Pt 2.603 -1.967 2.815", "Pt -1.589 0.441 -4.026", "Pt -1.599 3.649 -1.754", "Pt -0.185 -1.952 -3.986", "Pt -0.192 4.436 0.525", "Pt 3.981 -1.180 -1.742", "Pt 3.995 2.040 0.550", "Pt -2.965 -1.970 2.822", "Pt 2.576 -3.591 -1.730", "Pt 2.601 2.863 2.814", "Pt 3.987 -2.776 0.545"]}, "notes_on_the_results": {"doubts": ["The guest lies 0.67 Å off its site at the reference, and not every direction was tried at each site. "]}, "run_times": ["r²SCAN relaxation of the perfect crystal, in the DFT code (1 atoms): 16 s on 8 vCPUs (AMD EPYC).", "r²SCAN single points of the perfect crystal, in the DFT code (10 atoms): 279 s on 8 vCPUs (AMD EPYC).", "r²SCAN relaxations and single points along a slip, in the DFT code, 2 runs (10 atoms): 552 to 7,448 s each on 16 vCPUs (Intel Xeon, Intel Xeon 6975P-C).", "a search of a guest's sites and forms on the learned potential PET-MAD (120 atoms): 86 s on 16 vCPUs (AMD EPYC).", "r²SCAN runs of the wide cell without a guest, in the DFT code, 2 runs (120 atoms): 308 to 2,115 s each on 16 vCPUs (Intel Xeon 6975P-C).", "r²SCAN relaxation and single point of a guest at one site, in the DFT code, 9 runs (120 atoms): 88 to 178 s each on one H100.", "r²SCAN relaxation and single point of a guest at one site, in the DFT code (120 atoms): 2,675 s on 32 vCPUs (AMD EPYC 9755).", "PBEsol search for the perfect crystal's volume, in the DFT code (1 atoms): 5 s on 8 vCPUs (AMD EPYC).", "PBEsol single points on r²SCAN's structures, in the DFT code, 3 runs (120 atoms): 821 to 1,184 s each on 16 vCPUs (AMD EPYC 9755, Intel Xeon 6975P-C).", "RPBE search for the perfect crystal's volume, in the DFT code (1 atoms): 5 s on 8 vCPUs (AMD EPYC).", "RPBE single points on r²SCAN's structures, in the DFT code, 3 runs (120 atoms): 832 to 1,628 s each on 16 vCPUs (AMD EPYC, Intel Xeon 6975P-C, Intel Xeon Platinum 8488C)."]}